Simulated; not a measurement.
{"series": "P at the Σ9 (114)[1-10] symmetric tilt boundary of bcc metals", "what_changes": "the host", "about": "These values are gathered from the members' own records, and the series may have further members that aren't given here. A pair of members is compared in the methods that have both. The methods disagree on it if two put it in opposite orders, each by more than any stated margin, and it's otherwise too close to tell if one is within that margin. Signs are counted likewise. A percentage is null where the mean size is within the margin. Agreement between methods doesn't show that they're right.", "quantities": [{"quantity": "segregation energy, in eV: the guest's lowest form at the boundary less its lowest in the bulk, so negative where it's bound", "methods_and_checks": ["r²SCAN relaxations, from a learned potential's search, with the other methods as single points on those structures, scaled to their own lattices. They're at 0 K, with one guest in a small periodic cell. In our tests on 14 cases in metals, twice the area moved the lowest segregation energy by 0.04 eV on average (6% of the mean size, and at most 0.20 eV), and the change in the work of separation by 0.05 eV on average (5% of the mean size, and at most 0.39 eV). Harder searches on other potentials found a form over 0.05 eV lower, in the bulk or at the boundary, in none of 40 random cases, and on the faces in 1 of 40. This sort missed its lab check, of segregation energies in metals. Differences between guests' enthalpies in one metal were off by 0.43 eV, or 139% of their measured size. The median of three of our higher-energy boundaries stood for a polycrystal. Ours is the lowest site's energy at 0 K, while a measurement is made hot, and averages over many sites."], "members": [{"member": "Mo", "r²SCAN": -2.12, "PBEsol": -1.97, "RPBE": -1.92}, {"member": "W", "r²SCAN": -3.01, "PBEsol": -2.65, "RPBE": -2.75}], "agreement": {"margin": 0.05, "all methods": {"on_each_member's_sign": {"agree": 2, "disagree": 0}, "on_each_pair's_order": {"agree": 1, "disagree": 0}}, "PBEsol against r²SCAN": {"on_each_member's_sign": {"agree": 2, "disagree": 0}, "on_each_pair's_order": {"agree": 1, "disagree": 0}, "mean_difference": 0.255, "mean_absolute_difference_as_percent_of_the_mean_size": 9.9, "mean_absolute_difference_in_changes_between_members_as_percent_of_their_mean_size": 23.6}, "RPBE against r²SCAN": {"on_each_member's_sign": {"agree": 2, "disagree": 0}, "on_each_pair's_order": {"agree": 1, "disagree": 0}, "mean_difference": 0.23, "mean_absolute_difference_as_percent_of_the_mean_size": 9.0, "mean_absolute_difference_in_changes_between_members_as_percent_of_their_mean_size": 6.7}}}, {"quantity": "change in the ideal work of separation, in eV for each guest, when the boundary is parted into two free faces, with the guest in its lowest form on or just under either face", "methods_and_checks": ["r²SCAN relaxations, from a learned potential's search, with the other methods as single points on those structures, scaled to their own lattices. They're at 0 K, with one guest in a small periodic cell. In our tests on 14 cases in metals, twice the area moved the lowest segregation energy by 0.04 eV on average (6% of the mean size, and at most 0.20 eV), and the change in the work of separation by 0.05 eV on average (5% of the mean size, and at most 0.39 eV). Harder searches on other potentials found a form over 0.05 eV lower, in the bulk or at the boundary, in none of 40 random cases, and on the faces in 1 of 40. This sort passed its lab check, of the sign of a guest's effect on cohesion in metals. Most of those measurements are loose, and the size of the change is unchecked."], "members": [{"member": "Mo", "r²SCAN": -1.06, "PBEsol": -0.87, "RPBE": -1.01}, {"member": "W", "r²SCAN": -1.48, "PBEsol": -1.23, "RPBE": -1.38}], "agreement": {"margin": 0.05, "all methods": {"on_each_member's_sign": {"agree": 2, "disagree": 0}, "on_each_pair's_order": {"agree": 1, "disagree": 0}}, "PBEsol against r²SCAN": {"on_each_member's_sign": {"agree": 2, "disagree": 0}, "on_each_pair's_order": {"agree": 1, "disagree": 0}, "mean_difference": 0.22, "mean_absolute_difference_as_percent_of_the_mean_size": 17.3, "mean_absolute_difference_in_changes_between_members_as_percent_of_their_mean_size": 14.3}, "RPBE against r²SCAN": {"on_each_member's_sign": {"agree": 2, "disagree": 0}, "on_each_pair's_order": {"agree": 1, "disagree": 0}, "mean_difference": 0.075, "mean_absolute_difference_as_percent_of_the_mean_size": 5.9, "mean_absolute_difference_in_changes_between_members_as_percent_of_their_mean_size": 11.9}}}]}